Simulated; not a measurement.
{"series": "Thermal ALD from Ni(CH2CHCH2)Cp and Al(CH3CH(CH2)CH3)3", "what_changes": "the film or its face", "about": "These values are gathered from the members' own records, and the series may have further members that aren't given here. A pair of members is compared in the methods that have both. The methods disagree on it if two put it in opposite orders, each by more than any stated margin, and it's otherwise too close to tell if one is within that margin. Signs are counted likewise. A percentage is null where the mean size is within the margin. Agreement between methods doesn't show that they're right.", "quantities": [{"quantity": "the lowest temperature at which the precursor by itself goes on depositing its metal, or a carbide, nitride, oxide or phosphide of it, in K", "methods_and_checks": ["Our own mean-field simulations of thermal ALD on one face of the film, every 25 °C from 50 to 650 °C, with rate constants from plane-wave DFT: rev-vdW-DF2's structures and vibrations, and each functional's single points. Doses are 10 Pa of the precursor for 2 s and 100 Pa of each co-reactant for 10 s. optB88-vdW is close kin to rev-vdW-DF2, and RPBE has no dispersion, which can give a molecule a false barrier to landing. The model has only the film's own surface and buries free carbon only where a quantity says so, so it can miss the decomposition that ends a real window. It assumes that by-products never return, so that an uphill cycle can run, that a dose of Si or B limits itself, and that just one layer of a compound film can react in a cycle, and mixes freely. It also assumes that H and a co-reactant's own species don't crowd the precursor's, though in DFT's layers they do. Many windows rest on that, so a note gives rev-vdW-DF2's value with shared crowding where it differs. Each cycle has its own list of steps, whose choice can change a carbon-bearing precursor's growth hundreds of times, and decide whether there is any. A full layer can jam, since a step's products need their whole size in it, which can give a false lack of growth. Growth can be very sensitive to those sizes: making one residue 7% smaller cut one cycle's a hundredfold, and giving fragments that differ only in H their own sizes, in place of one, moved some onsets by over 200 K, in several functionals alike. Growth counts as the film's where it's near its composition, the precursor doesn't go on depositing with its residues, and no one foreign solid stays favoured, with over one atom a nm² of its foreign elements on the face, through all the doses (in unlimited growth, the precursor's) of the last cycle, or of most of the last ones where they swing. One usually is after some dose, so a real film may be impure. Growth doesn't count as self-limited where a longer dose of the precursor, or of a co-reactant with Al or Zn, was found to raise the deposit steeply, to several layers. All four functionals put every checked deposition from a halide, a carbonyl or RuO4 too far uphill, by about half of its enthalpy's mean size, so a lack of growth, or etching, may be false even where they agree. This model missed our pass mark against published processes (70% of each outcome right, and temperatures within 50 K, better than guessing their median and 75% in order). So did an earlier version, whose cases guided its changes. It ran at its own doses, on flat faces, and is fitted to no case, but wasn't built blind to any. Growth counted, self-limited or not, at any temperature that the paper tried, unless one foreign solid stayed favoured. The figures are rev-vdW-DF2's. Its new cases are too few for a pass. Of 6 processes that grew the metal, it grew it in 3, but all of those are just old cases with one more dose. In 6 that grew an oxide or a nitride, it grew no metal, but nothing else either. For 7 precursors, its temperatures of decomposition were a mean 219 K from the published ones (42% of the absolute temperature; +162 K with its sign), or 120 K (23%; +40 K) if their carbon can become graphite, against 85 K for guessing their median. Many of the published ones are only upper bounds, and one is disputed. On the old cases, which are no test of the changes, it grew the metal in 19 of the 24 that did (RPBE in 4, and rev-vdW-DF2 in 2 if every adsorbate crowds every other), and wrongly in 3 of the 11 that didn't. It was off by 78 K (16%; +58 K) in 18 lowest reported temperatures of growth, against 47 K for guessing, and by 267 K (50%; +255 K) in 8 of decomposition, or 126 K (24%; +37 K) with graphite, against 86 K. Temperatures outside 50 to 650 °C count as those ends, and without graphite 9 of the 15 precursors didn't decompose below 650 °C. Most of the processes that grew the metal burn the ligands of Ru, Rh or Ir, and none confirms the model's growth from a chloride, or of a silicide or an aluminide. The model also missed our pass mark on published processes for Co, Cu, Ni, Pt, W and four nitrides, with no silicide or aluminide among them. They were listed beforehand, but the model was then changed after runs on closely related cycles, and a few weren't calculated. In rev-vdW-DF2 it grew the metal in 13 of 15 that did (7 if every adsorbate crowds every other, and 4 in RPBE), though two of those were only a Cu precursor's own decomposition. The count stayed at 13 until more of nitrogen's steps were added, which made it 14, but that came after these results had been seen, so the gain is no test. It grew the metal in just 2 of 12 more that had been set aside as poorer tests. It grew a conducting nitride in 2 of 10 that did, and only from 450 °C. Of 28 that gave an oxide, another nitride or nothing, it wrongly grew the conductor in 11 (4 with that crowding), and nothing in 14. With O₂ or O₃ as the only co-reactant, all 12 processes of Co, Cu, Ni and W really gave oxides, but it gave the metal in 7. It was off by a mean 122 K (23% of the absolute temperature; +89 K with its sign) in 11 lowest reported temperatures of growth, most of all on the nitrides, against 79 K for guessing their median. In 11 temperatures of decomposition, many only bounds and none on Cu or Ni, it was off by 264 K (51%; +264 K), or 135 K (26%; +84 K) with graphite, against 66 K. Those figures count as 650 °C the 2 that didn't grow below that, and the 7 that didn't decompose (1 with graphite)."], "members": [{"member": "NiAl(100)", "note": "In optB88-vdW it may lie at a temperature above 673 K whose equations couldn't be integrated. Any metal from the precursor by itself grows at this compound face's rates, though it would soon cover the face, so such growth may be false. As the precursor lands, a ligand already lets go of much of its hold on the metal, so its binding includes that, and its first barriers aren't those of the whole molecule. Whether a search finds such a form is partly chance, and can make similar precursors' binding differ by over 2 eV. The precursor's carbon has no sink in the model's main runs, so any that stays shuts the face, and limits the growth by assumption. A lack of deposition by the precursor alone, or a window's upper end, is therefore no sign that it's stable. In the other limit, if its carbon can also become graphite with no barrier, which may be too easy, the precursor alone first goes on depositing at 450 °C in rev-vdW-DF2. Only bare C atoms and chains become graphite, so any other fragments can jam the face, and delay that by over 100 K.", "rev-vdW-DF2": 773.0}, {"member": "NiAl(110)", "note": "No temperature can be given in rev-vdW-DF2, r²SCAN+rVV10, optB88-vdW and RPBE. The precursor's carbon has no sink in the model's main runs, so any that stays shuts the face, and limits the growth by assumption. A lack of deposition by the precursor alone, or a window's upper end, is therefore no sign that it's stable. In the other limit, if its carbon can also become graphite with no barrier, which may be too easy, the precursor alone first goes on depositing at 400 °C in rev-vdW-DF2. Only bare C atoms and chains become graphite, so any other fragments can jam the face, and delay that by over 100 K."}, {"member": "Ni₂Al₃(10-11)", "note": "No temperature can be given in RPBE. Any metal from the precursor by itself grows at this compound face's rates, though it would soon cover the face, so such growth may be false. The precursor's carbon has no sink in the model's main runs, so any that stays shuts the face, and limits the growth by assumption. A lack of deposition by the precursor alone, or a window's upper end, is therefore no sign that it's stable. Only bare C atoms and chains become graphite, so any other fragments can jam the face, and delay that by over 100 K."}]}, {"quantity": "the lowest temperature at which one dose of the precursor by itself leaves a C atom a nm² in broken ligands, in K", "methods_and_checks": ["Our own mean-field simulations of thermal ALD on one face of the film, every 25 °C from 50 to 650 °C, with rate constants from plane-wave DFT: rev-vdW-DF2's structures and vibrations, and each functional's single points. Doses are 10 Pa of the precursor for 2 s and 100 Pa of each co-reactant for 10 s. optB88-vdW is close kin to rev-vdW-DF2, and RPBE has no dispersion, which can give a molecule a false barrier to landing. The model has only the film's own surface and buries free carbon only where a quantity says so, so it can miss the decomposition that ends a real window. It assumes that by-products never return, so that an uphill cycle can run, that a dose of Si or B limits itself, and that just one layer of a compound film can react in a cycle, and mixes freely. It also assumes that H and a co-reactant's own species don't crowd the precursor's, though in DFT's layers they do. Many windows rest on that, so a note gives rev-vdW-DF2's value with shared crowding where it differs. Each cycle has its own list of steps, whose choice can change a carbon-bearing precursor's growth hundreds of times, and decide whether there is any. A full layer can jam, since a step's products need their whole size in it, which can give a false lack of growth. Growth can be very sensitive to those sizes: making one residue 7% smaller cut one cycle's a hundredfold, and giving fragments that differ only in H their own sizes, in place of one, moved some onsets by over 200 K, in several functionals alike. Growth counts as the film's where it's near its composition, the precursor doesn't go on depositing with its residues, and no one foreign solid stays favoured, with over one atom a nm² of its foreign elements on the face, through all the doses (in unlimited growth, the precursor's) of the last cycle, or of most of the last ones where they swing. One usually is after some dose, so a real film may be impure. Growth doesn't count as self-limited where a longer dose of the precursor, or of a co-reactant with Al or Zn, was found to raise the deposit steeply, to several layers. All four functionals put every checked deposition from a halide, a carbonyl or RuO4 too far uphill, by about half of its enthalpy's mean size, so a lack of growth, or etching, may be false even where they agree. This model missed our pass mark against published processes (70% of each outcome right, and temperatures within 50 K, better than guessing their median and 75% in order). So did an earlier version, whose cases guided its changes. It ran at its own doses, on flat faces, and is fitted to no case, but wasn't built blind to any. Growth counted, self-limited or not, at any temperature that the paper tried, unless one foreign solid stayed favoured. The figures are rev-vdW-DF2's. Its new cases are too few for a pass. Of 6 processes that grew the metal, it grew it in 3, but all of those are just old cases with one more dose. In 6 that grew an oxide or a nitride, it grew no metal, but nothing else either. For 7 precursors, its temperatures of decomposition were a mean 219 K from the published ones (42% of the absolute temperature; +162 K with its sign), or 120 K (23%; +40 K) if their carbon can become graphite, against 85 K for guessing their median. Many of the published ones are only upper bounds, and one is disputed. On the old cases, which are no test of the changes, it grew the metal in 19 of the 24 that did (RPBE in 4, and rev-vdW-DF2 in 2 if every adsorbate crowds every other), and wrongly in 3 of the 11 that didn't. It was off by 78 K (16%; +58 K) in 18 lowest reported temperatures of growth, against 47 K for guessing, and by 267 K (50%; +255 K) in 8 of decomposition, or 126 K (24%; +37 K) with graphite, against 86 K. Temperatures outside 50 to 650 °C count as those ends, and without graphite 9 of the 15 precursors didn't decompose below 650 °C. Most of the processes that grew the metal burn the ligands of Ru, Rh or Ir, and none confirms the model's growth from a chloride, or of a silicide or an aluminide. The model also missed our pass mark on published processes for Co, Cu, Ni, Pt, W and four nitrides, with no silicide or aluminide among them. They were listed beforehand, but the model was then changed after runs on closely related cycles, and a few weren't calculated. In rev-vdW-DF2 it grew the metal in 13 of 15 that did (7 if every adsorbate crowds every other, and 4 in RPBE), though two of those were only a Cu precursor's own decomposition. The count stayed at 13 until more of nitrogen's steps were added, which made it 14, but that came after these results had been seen, so the gain is no test. It grew the metal in just 2 of 12 more that had been set aside as poorer tests. It grew a conducting nitride in 2 of 10 that did, and only from 450 °C. Of 28 that gave an oxide, another nitride or nothing, it wrongly grew the conductor in 11 (4 with that crowding), and nothing in 14. With O₂ or O₃ as the only co-reactant, all 12 processes of Co, Cu, Ni and W really gave oxides, but it gave the metal in 7. It was off by a mean 122 K (23% of the absolute temperature; +89 K with its sign) in 11 lowest reported temperatures of growth, most of all on the nitrides, against 79 K for guessing their median. In 11 temperatures of decomposition, many only bounds and none on Cu or Ni, it was off by 264 K (51%; +264 K), or 135 K (26%; +84 K) with graphite, against 66 K. Those figures count as 650 °C the 2 that didn't grow below that, and the 7 that didn't decompose (1 with graphite)."], "members": [{"member": "NiAl(100)", "note": "Perhaps lower in rev-vdW-DF2, r²SCAN+rVV10, optB88-vdW and RPBE. With shared crowding, 423 K. Any metal from the precursor by itself grows at this compound face's rates, though it would soon cover the face, so such growth may be false. As the precursor lands, a ligand already lets go of much of its hold on the metal, so its binding includes that, and its first barriers aren't those of the whole molecule. Whether a search finds such a form is partly chance, and can make similar precursors' binding differ by over 2 eV. The precursor's carbon has no sink in the model's main runs, so any that stays shuts the face, and limits the growth by assumption. A lack of deposition by the precursor alone, or a window's upper end, is therefore no sign that it's stable. In the other limit, if its carbon can also become graphite with no barrier, which may be too easy, the precursor alone first goes on depositing at 450 °C in rev-vdW-DF2. Only bare C atoms and chains become graphite, so any other fragments can jam the face, and delay that by over 100 K."}, {"member": "NiAl(110)", "note": "None up to 923 K in RPBE. Perhaps lower in r²SCAN+rVV10. The precursor's carbon has no sink in the model's main runs, so any that stays shuts the face, and limits the growth by assumption. A lack of deposition by the precursor alone, or a window's upper end, is therefore no sign that it's stable. In the other limit, if its carbon can also become graphite with no barrier, which may be too easy, the precursor alone first goes on depositing at 400 °C in rev-vdW-DF2. Only bare C atoms and chains become graphite, so any other fragments can jam the face, and delay that by over 100 K.", "rev-vdW-DF2": 423.0, "optB88-vdW": 473.0}, {"member": "Ni₂Al₃(10-11)", "note": "Perhaps lower in rev-vdW-DF2, r²SCAN+rVV10, optB88-vdW and RPBE. Any metal from the precursor by itself grows at this compound face's rates, though it would soon cover the face, so such growth may be false. The precursor's carbon has no sink in the model's main runs, so any that stays shuts the face, and limits the growth by assumption. A lack of deposition by the precursor alone, or a window's upper end, is therefore no sign that it's stable. Only bare C atoms and chains become graphite, so any other fragments can jam the face, and delay that by over 100 K."}]}, {"quantity": "the lowest temperature at which the precursor by itself goes on depositing if its carbon can also become graphite with no barrier, in K", "methods_and_checks": ["Our own mean-field simulations of thermal ALD on one face of the film, every 25 °C from 50 to 650 °C, with rate constants from plane-wave DFT: rev-vdW-DF2's structures and vibrations, and each functional's single points. Doses are 10 Pa of the precursor for 2 s and 100 Pa of each co-reactant for 10 s. optB88-vdW is close kin to rev-vdW-DF2, and RPBE has no dispersion, which can give a molecule a false barrier to landing. The model has only the film's own surface and buries free carbon only where a quantity says so, so it can miss the decomposition that ends a real window. It assumes that by-products never return, so that an uphill cycle can run, that a dose of Si or B limits itself, and that just one layer of a compound film can react in a cycle, and mixes freely. It also assumes that H and a co-reactant's own species don't crowd the precursor's, though in DFT's layers they do. Many windows rest on that, so a note gives rev-vdW-DF2's value with shared crowding where it differs. Each cycle has its own list of steps, whose choice can change a carbon-bearing precursor's growth hundreds of times, and decide whether there is any. A full layer can jam, since a step's products need their whole size in it, which can give a false lack of growth. Growth can be very sensitive to those sizes: making one residue 7% smaller cut one cycle's a hundredfold, and giving fragments that differ only in H their own sizes, in place of one, moved some onsets by over 200 K, in several functionals alike. Growth counts as the film's where it's near its composition, the precursor doesn't go on depositing with its residues, and no one foreign solid stays favoured, with over one atom a nm² of its foreign elements on the face, through all the doses (in unlimited growth, the precursor's) of the last cycle, or of most of the last ones where they swing. One usually is after some dose, so a real film may be impure. Growth doesn't count as self-limited where a longer dose of the precursor, or of a co-reactant with Al or Zn, was found to raise the deposit steeply, to several layers. All four functionals put every checked deposition from a halide, a carbonyl or RuO4 too far uphill, by about half of its enthalpy's mean size, so a lack of growth, or etching, may be false even where they agree. This model missed our pass mark against published processes (70% of each outcome right, and temperatures within 50 K, better than guessing their median and 75% in order). So did an earlier version, whose cases guided its changes. It ran at its own doses, on flat faces, and is fitted to no case, but wasn't built blind to any. Growth counted, self-limited or not, at any temperature that the paper tried, unless one foreign solid stayed favoured. The figures are rev-vdW-DF2's. Its new cases are too few for a pass. Of 6 processes that grew the metal, it grew it in 3, but all of those are just old cases with one more dose. In 6 that grew an oxide or a nitride, it grew no metal, but nothing else either. For 7 precursors, its temperatures of decomposition were a mean 219 K from the published ones (42% of the absolute temperature; +162 K with its sign), or 120 K (23%; +40 K) if their carbon can become graphite, against 85 K for guessing their median. Many of the published ones are only upper bounds, and one is disputed. On the old cases, which are no test of the changes, it grew the metal in 19 of the 24 that did (RPBE in 4, and rev-vdW-DF2 in 2 if every adsorbate crowds every other), and wrongly in 3 of the 11 that didn't. It was off by 78 K (16%; +58 K) in 18 lowest reported temperatures of growth, against 47 K for guessing, and by 267 K (50%; +255 K) in 8 of decomposition, or 126 K (24%; +37 K) with graphite, against 86 K. Temperatures outside 50 to 650 °C count as those ends, and without graphite 9 of the 15 precursors didn't decompose below 650 °C. Most of the processes that grew the metal burn the ligands of Ru, Rh or Ir, and none confirms the model's growth from a chloride, or of a silicide or an aluminide. The model also missed our pass mark on published processes for Co, Cu, Ni, Pt, W and four nitrides, with no silicide or aluminide among them. They were listed beforehand, but the model was then changed after runs on closely related cycles, and a few weren't calculated. In rev-vdW-DF2 it grew the metal in 13 of 15 that did (7 if every adsorbate crowds every other, and 4 in RPBE), though two of those were only a Cu precursor's own decomposition. The count stayed at 13 until more of nitrogen's steps were added, which made it 14, but that came after these results had been seen, so the gain is no test. It grew the metal in just 2 of 12 more that had been set aside as poorer tests. It grew a conducting nitride in 2 of 10 that did, and only from 450 °C. Of 28 that gave an oxide, another nitride or nothing, it wrongly grew the conductor in 11 (4 with that crowding), and nothing in 14. With O₂ or O₃ as the only co-reactant, all 12 processes of Co, Cu, Ni and W really gave oxides, but it gave the metal in 7. It was off by a mean 122 K (23% of the absolute temperature; +89 K with its sign) in 11 lowest reported temperatures of growth, most of all on the nitrides, against 79 K for guessing their median. In 11 temperatures of decomposition, many only bounds and none on Cu or Ni, it was off by 264 K (51%; +264 K), or 135 K (26%; +84 K) with graphite, against 66 K. Those figures count as 650 °C the 2 that didn't grow below that, and the 7 that didn't decompose (1 with graphite)."], "members": [{"member": "NiAl(100)", "note": "With shared crowding, 773 K. Any metal from the precursor by itself grows at this compound face's rates, though it would soon cover the face, so such growth may be false. As the precursor lands, a ligand already lets go of much of its hold on the metal, so its binding includes that, and its first barriers aren't those of the whole molecule. Whether a search finds such a form is partly chance, and can make similar precursors' binding differ by over 2 eV. The precursor's carbon has no sink in the model's main runs, so any that stays shuts the face, and limits the growth by assumption. A lack of deposition by the precursor alone, or a window's upper end, is therefore no sign that it's stable. In the other limit, if its carbon can also become graphite with no barrier, which may be too easy, the precursor alone first goes on depositing at 450 °C in rev-vdW-DF2. Only bare C atoms and chains become graphite, so any other fragments can jam the face, and delay that by over 100 K.", "rev-vdW-DF2": 723.0, "r²SCAN+rVV10": 723.0, "optB88-vdW": 698.0, "RPBE": 698.0}, {"member": "NiAl(110)", "note": "No temperature can be given in RPBE. The precursor's carbon has no sink in the model's main runs, so any that stays shuts the face, and limits the growth by assumption. A lack of deposition by the precursor alone, or a window's upper end, is therefore no sign that it's stable. In the other limit, if its carbon can also become graphite with no barrier, which may be too easy, the precursor alone first goes on depositing at 400 °C in rev-vdW-DF2. Only bare C atoms and chains become graphite, so any other fragments can jam the face, and delay that by over 100 K.", "rev-vdW-DF2": 673.0, "r²SCAN+rVV10": 648.0, "optB88-vdW": 698.0}, {"member": "Ni₂Al₃(10-11)", "note": "With shared crowding, 798 K. Any metal from the precursor by itself grows at this compound face's rates, though it would soon cover the face, so such growth may be false. The precursor's carbon has no sink in the model's main runs, so any that stays shuts the face, and limits the growth by assumption. A lack of deposition by the precursor alone, or a window's upper end, is therefore no sign that it's stable. Only bare C atoms and chains become graphite, so any other fragments can jam the face, and delay that by over 100 K."}]}, {"quantity": "the width of the film's window of self-limited growth up to 400 °C, in K (25 for each temperature in it)", "methods_and_checks": ["Our own mean-field simulations of thermal ALD on one face of the film, every 25 °C from 50 to 650 °C, with rate constants from plane-wave DFT: rev-vdW-DF2's structures and vibrations, and each functional's single points. Doses are 10 Pa of the precursor for 2 s and 100 Pa of each co-reactant for 10 s. optB88-vdW is close kin to rev-vdW-DF2, and RPBE has no dispersion, which can give a molecule a false barrier to landing. The model has only the film's own surface and buries free carbon only where a quantity says so, so it can miss the decomposition that ends a real window. It assumes that by-products never return, so that an uphill cycle can run, that a dose of Si or B limits itself, and that just one layer of a compound film can react in a cycle, and mixes freely. It also assumes that H and a co-reactant's own species don't crowd the precursor's, though in DFT's layers they do. Many windows rest on that, so a note gives rev-vdW-DF2's value with shared crowding where it differs. Each cycle has its own list of steps, whose choice can change a carbon-bearing precursor's growth hundreds of times, and decide whether there is any. A full layer can jam, since a step's products need their whole size in it, which can give a false lack of growth. Growth can be very sensitive to those sizes: making one residue 7% smaller cut one cycle's a hundredfold, and giving fragments that differ only in H their own sizes, in place of one, moved some onsets by over 200 K, in several functionals alike. Growth counts as the film's where it's near its composition, the precursor doesn't go on depositing with its residues, and no one foreign solid stays favoured, with over one atom a nm² of its foreign elements on the face, through all the doses (in unlimited growth, the precursor's) of the last cycle, or of most of the last ones where they swing. One usually is after some dose, so a real film may be impure. Growth doesn't count as self-limited where a longer dose of the precursor, or of a co-reactant with Al or Zn, was found to raise the deposit steeply, to several layers. All four functionals put every checked deposition from a halide, a carbonyl or RuO4 too far uphill, by about half of its enthalpy's mean size, so a lack of growth, or etching, may be false even where they agree. This model missed our pass mark against published processes (70% of each outcome right, and temperatures within 50 K, better than guessing their median and 75% in order). So did an earlier version, whose cases guided its changes. It ran at its own doses, on flat faces, and is fitted to no case, but wasn't built blind to any. Growth counted, self-limited or not, at any temperature that the paper tried, unless one foreign solid stayed favoured. The figures are rev-vdW-DF2's. Its new cases are too few for a pass. Of 6 processes that grew the metal, it grew it in 3, but all of those are just old cases with one more dose. In 6 that grew an oxide or a nitride, it grew no metal, but nothing else either. For 7 precursors, its temperatures of decomposition were a mean 219 K from the published ones (42% of the absolute temperature; +162 K with its sign), or 120 K (23%; +40 K) if their carbon can become graphite, against 85 K for guessing their median. Many of the published ones are only upper bounds, and one is disputed. On the old cases, which are no test of the changes, it grew the metal in 19 of the 24 that did (RPBE in 4, and rev-vdW-DF2 in 2 if every adsorbate crowds every other), and wrongly in 3 of the 11 that didn't. It was off by 78 K (16%; +58 K) in 18 lowest reported temperatures of growth, against 47 K for guessing, and by 267 K (50%; +255 K) in 8 of decomposition, or 126 K (24%; +37 K) with graphite, against 86 K. Temperatures outside 50 to 650 °C count as those ends, and without graphite 9 of the 15 precursors didn't decompose below 650 °C. Most of the processes that grew the metal burn the ligands of Ru, Rh or Ir, and none confirms the model's growth from a chloride, or of a silicide or an aluminide. The model also missed our pass mark on published processes for Co, Cu, Ni, Pt, W and four nitrides, with no silicide or aluminide among them. They were listed beforehand, but the model was then changed after runs on closely related cycles, and a few weren't calculated. In rev-vdW-DF2 it grew the metal in 13 of 15 that did (7 if every adsorbate crowds every other, and 4 in RPBE), though two of those were only a Cu precursor's own decomposition. The count stayed at 13 until more of nitrogen's steps were added, which made it 14, but that came after these results had been seen, so the gain is no test. It grew the metal in just 2 of 12 more that had been set aside as poorer tests. It grew a conducting nitride in 2 of 10 that did, and only from 450 °C. Of 28 that gave an oxide, another nitride or nothing, it wrongly grew the conductor in 11 (4 with that crowding), and nothing in 14. With O₂ or O₃ as the only co-reactant, all 12 processes of Co, Cu, Ni and W really gave oxides, but it gave the metal in 7. It was off by a mean 122 K (23% of the absolute temperature; +89 K with its sign) in 11 lowest reported temperatures of growth, most of all on the nitrides, against 79 K for guessing their median. In 11 temperatures of decomposition, many only bounds and none on Cu or Ni, it was off by 264 K (51%; +264 K), or 135 K (26%; +84 K) with graphite, against 66 K. Those figures count as 650 °C the 2 that didn't grow below that, and the 7 that didn't decompose (1 with graphite)."], "members": [{"member": "NiAl(100)", "note": "Any metal from the precursor by itself grows at this compound face's rates, though it would soon cover the face, so such growth may be false. As the precursor lands, a ligand already lets go of much of its hold on the metal, so its binding includes that, and its first barriers aren't those of the whole molecule. Whether a search finds such a form is partly chance, and can make similar precursors' binding differ by over 2 eV. The precursor's carbon has no sink in the model's main runs, so any that stays shuts the face, and limits the growth by assumption. A lack of deposition by the precursor alone, or a window's upper end, is therefore no sign that it's stable. In the other limit, if its carbon can also become graphite with no barrier, which may be too easy, the precursor alone first goes on depositing at 450 °C in rev-vdW-DF2. Only bare C atoms and chains become graphite, so any other fragments can jam the face, and delay that by over 100 K. At 50 °C in r²SCAN+rVV10; 350 °C in optB88-vdW the cycles don't settle, but swing, and their mean is given. Such swings need the model's uniform layer, and may not be real. In rev-vdW-DF2 at 350 to 375 °C a dose converts or removes nearly all of the main solid in the one layer within reach, so with a deeper reach it might go on.", "rev-vdW-DF2": 0.0, "r²SCAN+rVV10": 0.0, "optB88-vdW": 0.0, "RPBE": 0.0}, {"member": "NiAl(110)", "note": "The precursor's carbon has no sink in the model's main runs, so any that stays shuts the face, and limits the growth by assumption. A lack of deposition by the precursor alone, or a window's upper end, is therefore no sign that it's stable. In the other limit, if its carbon can also become graphite with no barrier, which may be too easy, the precursor alone first goes on depositing at 400 °C in rev-vdW-DF2. Only bare C atoms and chains become graphite, so any other fragments can jam the face, and delay that by over 100 K.", "rev-vdW-DF2": 0.0, "r²SCAN+rVV10": 0.0, "optB88-vdW": 0.0, "RPBE": 0.0}, {"member": "Ni₂Al₃(10-11)", "note": "Any metal from the precursor by itself grows at this compound face's rates, though it would soon cover the face, so such growth may be false. The precursor's carbon has no sink in the model's main runs, so any that stays shuts the face, and limits the growth by assumption. A lack of deposition by the precursor alone, or a window's upper end, is therefore no sign that it's stable. Only bare C atoms and chains become graphite, so any other fragments can jam the face, and delay that by over 100 K.", "rev-vdW-DF2": 0.0, "r²SCAN+rVV10": 0.0, "optB88-vdW": 0.0, "RPBE": 0.0}], "agreement": {"margin": 25.0, "all methods but RPBE": {"on_each_member's_sign": {"agree": 0, "disagree": 0, "too_close_to_tell": 3}, "on_each_pair's_order": {"agree": 0, "disagree": 0, "too_close_to_tell": 3}}, "all methods": {"on_each_member's_sign": {"agree": 0, "disagree": 0, "too_close_to_tell": 3}, "on_each_pair's_order": {"agree": 0, "disagree": 0, "too_close_to_tell": 3}}, "r²SCAN+rVV10 against rev-vdW-DF2": {"on_each_member's_sign": {"agree": 0, "disagree": 0, "too_close_to_tell": 3}, "on_each_pair's_order": {"agree": 0, "disagree": 0, "too_close_to_tell": 3}, "mean_difference": 0.0, "mean_absolute_difference_as_percent_of_the_mean_size": null, "mean_absolute_difference_in_changes_between_members_as_percent_of_their_mean_size": null}, "optB88-vdW against rev-vdW-DF2": {"on_each_member's_sign": {"agree": 0, "disagree": 0, "too_close_to_tell": 3}, "on_each_pair's_order": {"agree": 0, "disagree": 0, "too_close_to_tell": 3}, "mean_difference": 0.0, "mean_absolute_difference_as_percent_of_the_mean_size": null, "mean_absolute_difference_in_changes_between_members_as_percent_of_their_mean_size": null}, "RPBE against rev-vdW-DF2": {"on_each_member's_sign": {"agree": 0, "disagree": 0, "too_close_to_tell": 3}, "on_each_pair's_order": {"agree": 0, "disagree": 0, "too_close_to_tell": 3}, "mean_difference": 0.0, "mean_absolute_difference_as_percent_of_the_mean_size": null, "mean_absolute_difference_in_changes_between_members_as_percent_of_their_mean_size": null}}}]}